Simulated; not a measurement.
{"material": "Pnma GeS(100) on Pm-3m TlBr(110)", "family": "junctions of semiconductors and insulators", "design": {"substrate": "TlBr", "film": "GeS", "fit": 1}, "method": "One abrupt interface between two stoichiometric slabs in vacuum, at 0 K, with the film strained to the substrate. Indices are on the axes of each space group's standard setting. Each crystal was relaxed beforehand in r²SCAN+rVV10 in VASP. The learned potential PET-MAD ranked its faces and endings, and with D3 chose the arrangement, and but for magnetic metals and some other magnets set the film's thinning and inner displacements and each slab's far face, which DFT holds as they are. r²SCAN+rVV10 in our DFT code (PAW, 480 eV, dipole correction) relaxed up to 6 Å on each side of the interface, and the same atoms of each slab alone, for up to three pairs of endings. The values are those of the pair with the highest work of separation less the cost of its two cuts, which is the potential's less what the bare slabs gain in DFT. Band edges are those of the unstrained bulk crystals in HSE06, plus any spin–orbit shift, lined up by the atoms' potentials in each slab's middle, and followed to the interface along any field there. The spin–orbit shifts of TlBr are HSE06's own, on that build. They're how far the whole zone's edges move, against the mean potential, when the coupling is turned on. The spin–orbit shifts of GeS are from r²SCAN in VASP.", "check_against_measurements": {"summary": "The valence offsets were compared with published measurements on 103 pairs, whatever face was measured, and the conduction offsets on 40, many of them derived from measured gaps. They were 0.91 and 0.93 eV off (root mean square). Half of the valence offsets were within 0.38 eV, but 19 missed by over 1 eV, and the worst by 3.9 eV. Sorted afterwards, those with a face that is said to be made neutral by a partly filled plane, or with a warning of a field, did no better than predicting no change, and those with a gap of over 6 eV were about 1.2 eV off. The work and the dipole are unchecked. About a fifth of the library was added after this comparison: most of its magnets, ordered alloys and semimetals, every crystal of over 24 atoms, and those with Pr, Nd or a noble gas.", "properties": {"valence offset": {"bar": "missed, with a mean error in a change of 0.92 eV, against a bar of 0.35 and 1.76 for predicting no change", "least_change_taken_as_resolved": "0.95 eV"}, "conduction offset": {"bar": "missed, with a mean error in a change of 0.70 eV, against a bar of 0.35 and 1.42 for predicting no change", "least_change_taken_as_resolved": "0.95 eV"}}}, "warnings": ["Nothing tests how far the two crystals would react in time, or whether this interface could be grown. Other faces, endings or oxygen contents can give very different values."], "caution": "Some of these results are doubtful; see the notes after them.", "substrate": {"formula": "TlBr", "space_group": "Pm-3m", "lattice_lengths_A": [3.952, 3.952, 3.952], "face": "(110)", "cells_in_the_ending": 1, "outer_planes_before_relaxing": "TlBr, TlBr at 2.8 Å", "on_the_relaxed_bare_face": "each element's outermost atom lies at a depth of 0.0 Å for Br and 0.1 Å for Tl", "hse06_gap_eV": 1.81, "r2scan_rvv10_gap_without_spin_orbit_coupling_eV": 2.19, "spin_orbit_coupling_included": true, "bare_ionisation_energy_eV": 5.89, "bare_electron_affinity_eV": 4.09}, "film": {"formula": "GeS", "space_group": "Pnma", "lattice_lengths_A": [10.519, 3.602, 4.409], "face": "(100)", "cells_in_the_ending": 1, "outer_planes_before_relaxing": "GeS, GeS at 2.5 Å", "on_the_relaxed_bare_face": "each element's outermost atom lies at a depth of 0.0 Å for Ge and 0.3 Å for S", "note": "The lattice lengths are the unstrained crystal's, and the bare levels the strained film's.", "hse06_gap_eV": 1.69, "r2scan_rvv10_gap_without_spin_orbit_coupling_eV": 1.3, "spin_orbit_coupling_included": true, "bare_ionisation_energy_eV": 5.12, "bare_electron_affinity_eV": 3.43}, "fit": "7 cells of GeS(100) on 5 of TlBr(110), with [011] along [1-10], in 110.5 Å² and 210 atoms; the film is strained by +2.9% and −3.5% in the plane and +0.2% along its normal", "values": {"valence_offset_eV": 0.61, "conduction_offset_eV": 0.49, "work_of_separation_J_per_m2": 0.37, "shortest_distance_across_A": 3.35, "interface_dipole_eV": -0.16, "alignment": "staggered (type II), with the lower conduction edge in TlBr and the higher valence edge in GeS"}, "standard_errors": {}, "definitions": {"valence_offset_eV": "The film's valence edge less the substrate's.", "conduction_offset_eV": "The film's conduction edge less the substrate's.", "work_of_separation_J_per_m2": "The energy to part the interface into two relaxed slabs, with the film still strained.", "shortest_distance_across_A": "The shortest distance between an atom of the substrate and one of the film.", "interface_dipole_eV": "How far joining raises the film's levels against the substrate's, from where a common vacuum level puts them."}, "search": ["the learned potential PET-MAD, with D3's dispersion, relaxed 32 placings, and has a work of separation of 0.34 J/m² for this one", "TlBr ends, before relaxing and in one cell of its face, in TlBr, TlBr at 2.8 Å", "GeS ends, before relaxing and in one cell of its face, in GeS, GeS at 2.5 Å"], "other_endings": [], "bonding": "shortest distance across 3.35 Å (Ge–Br, the film's atom first); contacts within 1.17 times their covalent radii and 0.7 Å of both atoms' shortest: none", "structure": {"cell_A": [[0.0, 5.589, 0.0], [-19.761, 0.0, 0.0], [0.0, 0.0, 57.6]], "symbols": "Tl Br Tl Br Tl Br Tl Br Tl Br Tl Br Tl Br Tl Br Tl Br Tl Br Tl Br Tl Br Tl Br Tl Br Tl Br Tl Br Tl Br Tl Br Tl Br Tl Br Tl Br Tl Br Tl Br Tl Br Tl Br Tl Br Tl Br Tl Br Tl Br Tl Br Tl Br Tl Br Tl Br Tl Br Tl Br Ge S S Ge Ge S S Ge Ge S S Ge Ge S S Ge Ge S S Ge Ge S S Ge Ge S S Ge Ge S S Ge Ge S S Ge Ge S S Ge Ge S S Ge Ge S S Ge Ge S S Ge Ge S S Ge Ge S S Ge Ge S S Ge Ge S S Ge Ge S S Ge Ge S S Ge Ge S S Ge Ge S S Ge Ge S S Ge Ge S S Ge Ge S S Ge Ge S S Ge Ge S S Ge Ge S S Ge Ge S S Ge Ge S S Ge Ge S S Ge Ge S S Ge Ge S S Ge Ge S S Ge Ge S S Ge Ge S S Ge", "substrate_atoms": 70, "positions_from_the_learned_potential_A": [[-15.83, 5.58, 6.83], [-13.85, 2.8, 6.83], [-15.81, 2.8, 9.58], [-13.84, 0.0, 9.57], [-15.81, 0.0, 12.45], [-13.83, 2.79, 12.45], [-15.81, 2.79, 15.24], [-13.83, 0.0, 15.24], [-15.81, 0.0, 18.04], [-13.83, 2.79, 18.04], [-15.81, 2.81, 20.92], [-13.83, 0.01, 20.91], [-15.79, 0.06, 23.83], [-13.78, 2.83, 23.65], [-11.87, 5.58, 6.83], [-9.9, 2.8, 6.83], [-11.86, 2.8, 9.58], [-9.89, 0.0, 9.57], [-11.86, 0.0, 12.45], [-9.88, 2.79, 12.45], [-11.86, 2.79, 15.24], [-9.88, 0.0, 15.24], [-11.86, 0.0, 18.04], [-9.88, 2.79, 18.04], [-11.85, 2.81, 20.86], [-9.87, 0.01, 20.87], [-11.84, 0.04, 23.54], [-9.9, 2.83, 23.61], [-7.92, 5.58, 6.83], [-5.95, 2.8, 6.83], [-7.91, 2.8, 9.58], [-5.94, 0.0, 9.57], [-7.9, 0.0, 12.45], [-5.93, 2.79, 12.45], [-7.9, 2.79, 15.24], [-5.93, 0.0, 15.24], [-7.9, 0.0, 18.04], [-5.93, 2.79, 18.04], [-7.89, 2.77, 20.91], [-5.91, 5.59, 20.88], [-7.9, 5.5, 23.81], [-5.89, 2.78, 23.61], [-3.97, 5.58, 6.83], [-1.99, 2.8, 6.83], [-3.96, 2.8, 9.58], [-1.99, 0.0, 9.57], [-3.95, 0.0, 12.45], [-1.98, 2.79, 12.45], [-3.95, 2.79, 15.24], [-1.98, 0.0, 15.24], [-3.95, 0.0, 18.04], [-1.98, 2.79, 18.04], [-3.96, 2.82, 20.88], [-1.96, 5.58, 20.91], [-3.92, 0.08, 23.6], [-1.96, 2.78, 23.66], [-0.02, 5.58, 6.83], [-17.8, 2.8, 6.83], [-0.01, 2.8, 9.58], [-17.8, 0.0, 9.57], [0.0, 0.0, 12.45], [-17.79, 2.79, 12.45], [0.0, 2.79, 15.24], [-17.79, 0.0, 15.24], [0.0, 0.0, 18.04], [-17.79, 2.79, 18.04], [-19.73, 2.75, 20.89], [-17.79, 5.58, 20.86], [-0.0, 5.47, 23.62], [-17.78, 2.77, 23.6], [-14.72, 4.49, 50.77], [-12.27, 4.5, 50.49], [-15.08, 4.11, 48.43], [-14.71, 1.72, 48.16], [-13.91, 5.38, 45.41], [-13.53, 2.99, 45.12], [-16.35, 2.59, 43.04], [-13.9, 2.59, 42.76], [-14.64, 4.59, 40.13], [-12.19, 4.59, 39.85], [-15.01, 4.19, 37.77], [-14.64, 1.8, 37.49], [-13.91, 5.38, 34.86], [-13.53, 2.99, 34.58], [-16.35, 2.59, 32.5], [-13.9, 2.59, 32.21], [-14.72, 4.5, 29.44], [-12.25, 4.5, 29.19], [-15.09, 4.08, 27.08], [-14.67, 1.72, 26.8], [-17.55, 1.3, 50.77], [-15.09, 1.31, 50.49], [-17.9, 0.92, 48.43], [-17.54, 4.11, 48.16], [-16.73, 2.19, 45.41], [-16.35, 5.38, 45.12], [-19.17, 4.98, 43.04], [-16.73, 4.98, 42.76], [-17.46, 1.4, 40.13], [-15.01, 1.39, 39.85], [-17.84, 1.0, 37.77], [-17.46, 4.19, 37.49], [-16.73, 2.19, 34.86], [-16.35, 5.38, 34.58], [-19.17, 4.98, 32.5], [-16.73, 4.98, 32.21], [-17.52, 1.3, 29.47], [-15.07, 1.3, 29.16], [-17.9, 0.93, 27.12], [-17.6, 4.04, 26.9], [-3.43, 0.5, 50.77], [-0.98, 0.51, 50.49], [-3.79, 0.12, 48.43], [-3.42, 3.31, 48.16], [-2.61, 1.39, 45.41], [-2.24, 4.59, 45.12], [-5.06, 4.19, 43.04], [-2.61, 4.18, 42.76], [-3.34, 0.6, 40.13], [-0.89, 0.6, 39.85], [-3.72, 0.2, 37.77], [-3.35, 3.4, 37.49], [-2.61, 1.39, 34.86], [-2.24, 4.59, 34.58], [-5.06, 4.19, 32.5], [-2.61, 4.18, 32.21], [-3.4, 0.54, 29.46], [-0.96, 0.54, 29.18], [-3.79, 0.13, 27.09], [-3.43, 3.27, 26.83], [-0.61, 3.7, 50.77], [-17.92, 3.7, 50.49], [-0.97, 3.32, 48.43], [-0.6, 0.92, 48.16], [-19.55, 4.58, 45.41], [-19.17, 2.19, 45.12], [-2.23, 1.79, 43.04], [-19.55, 1.79, 42.76], [-0.52, 3.79, 40.13], [-17.83, 3.79, 39.85], [-0.9, 3.39, 37.77], [-0.52, 1.0, 37.49], [-19.55, 4.58, 34.86], [-19.17, 2.19, 34.58], [-2.23, 1.79, 32.5], [-19.55, 1.79, 32.21], [-0.61, 3.71, 29.48], [-17.9, 3.72, 29.26], [-0.94, 3.34, 27.13], [-0.57, 0.97, 26.84], [-9.08, 5.29, 50.77], [-6.62, 5.3, 50.49], [-9.44, 4.91, 48.43], [-9.07, 2.51, 48.16], [-8.26, 0.59, 45.41], [-7.88, 3.79, 45.12], [-10.7, 3.39, 43.04], [-8.26, 3.38, 42.76], [-8.99, 5.39, 40.13], [-6.54, 5.39, 39.85], [-9.37, 4.99, 37.77], [-8.99, 2.6, 37.49], [-8.26, 0.59, 34.86], [-7.88, 3.79, 34.58], [-10.7, 3.39, 32.5], [-8.26, 3.38, 32.21], [-9.07, 5.3, 29.45], [-6.61, 5.32, 29.18], [-9.45, 4.87, 27.08], [-9.08, 2.45, 26.87], [-6.25, 2.9, 50.77], [-3.8, 2.9, 50.49], [-6.61, 2.52, 48.43], [-6.24, 0.12, 48.16], [-5.44, 3.78, 45.41], [-5.06, 1.39, 45.12], [-7.88, 0.99, 43.04], [-5.43, 0.99, 42.76], [-6.17, 3.0, 40.13], [-3.72, 2.99, 39.85], [-6.54, 2.59, 37.77], [-6.17, 0.2, 37.49], [-5.44, 3.78, 34.86], [-5.06, 1.39, 34.58], [-7.88, 0.99, 32.5], [-5.43, 0.99, 32.21], [-6.23, 2.91, 29.5], [-3.77, 2.93, 29.21], [-6.58, 2.54, 27.17], [-6.22, 0.17, 26.87], [-11.9, 2.1, 50.77], [-9.45, 2.11, 50.49], [-12.26, 1.72, 48.43], [-11.89, 4.91, 48.16], [-11.08, 2.98, 45.41], [-10.7, 0.59, 45.12], [-13.53, 0.19, 43.04], [-11.08, 0.19, 42.76], [-11.81, 2.2, 40.13], [-9.36, 2.19, 39.85], [-12.19, 1.79, 37.77], [-11.81, 4.99, 37.49], [-11.08, 2.98, 34.86], [-10.7, 0.59, 34.58], [-13.53, 0.19, 32.5], [-11.08, 0.19, 32.21], [-11.9, 2.09, 29.47], [-9.44, 2.1, 29.24], [-12.22, 1.72, 27.11], [-11.9, 4.87, 26.85]], "relaxed_positions_A": [[-15.83, 5.58, 6.83], [-13.85, 2.8, 6.83], [-15.81, 2.8, 9.58], [-13.84, 0.0, 9.57], [-15.81, 0.0, 12.45], [-13.83, 2.79, 12.45], [-15.81, 2.79, 15.24], [-13.83, 0.0, 15.24], [-15.81, 0.0, 18.04], [-13.83, 2.79, 18.04], [-15.81, 2.81, 20.92], [-13.85, 0.02, 20.93], [-15.78, 0.06, 23.73], [-13.82, 2.83, 23.64], [-11.87, 5.58, 6.83], [-9.9, 2.8, 6.83], [-11.86, 2.8, 9.58], [-9.89, 0.0, 9.57], [-11.86, 0.0, 12.45], [-9.88, 2.79, 12.45], [-11.86, 2.79, 15.24], [-9.88, 0.0, 15.24], [-11.86, 0.0, 18.04], [-9.88, 2.79, 18.04], [-11.86, 2.82, 20.85], [-9.88, 0.02, 20.88], [-11.85, 0.07, 23.53], [-9.91, 2.85, 23.59], [-7.92, 5.58, 6.83], [-5.95, 2.8, 6.83], [-7.91, 2.8, 9.58], [-5.94, 0.0, 9.57], [-7.9, 0.0, 12.45], [-5.93, 2.79, 12.45], [-7.9, 2.79, 15.24], [-5.93, 0.0, 15.24], [-7.9, 0.0, 18.04], [-5.93, 2.79, 18.04], [-7.89, 2.78, 20.91], [-5.93, 5.59, 20.9], [-7.9, 5.5, 23.74], [-5.92, 2.8, 23.61], [-3.97, 5.58, 6.83], [-1.99, 2.8, 6.83], [-3.96, 2.8, 9.58], [-1.99, 0.0, 9.57], [-3.95, 0.0, 12.45], [-1.98, 2.79, 12.45], [-3.95, 2.79, 15.24], [-1.98, 0.0, 15.24], [-3.95, 0.0, 18.04], [-1.98, 2.79, 18.04], [-3.96, 2.82, 20.88], [-1.96, 5.57, 20.91], [-3.94, 0.08, 23.59], [-1.96, 2.76, 23.63], [-0.02, 5.58, 6.83], [-17.8, 2.8, 6.83], [-0.01, 2.8, 9.58], [-17.8, 0.0, 9.57], [0.0, 0.0, 12.45], [-17.79, 2.79, 12.45], [0.0, 2.79, 15.24], [-17.79, 0.0, 15.24], [0.0, 0.0, 18.04], [-17.79, 2.79, 18.04], [-19.74, 2.74, 20.87], [-17.77, 5.57, 20.9], [0.03, 5.44, 23.6], [-17.74, 2.74, 23.59], [-14.77, 4.45, 50.61], [-12.31, 4.46, 50.33], [-15.13, 4.07, 48.27], [-14.76, 1.67, 48.0], [-13.95, 5.34, 45.25], [-13.57, 2.95, 44.96], [-16.39, 2.55, 42.88], [-13.95, 2.54, 42.59], [-14.68, 4.55, 39.97], [-12.23, 4.55, 39.69], [-15.06, 4.15, 37.61], [-14.68, 1.76, 37.32], [-13.95, 5.34, 34.7], [-13.57, 2.95, 34.42], [-16.39, 2.55, 32.34], [-13.95, 2.54, 32.05], [-14.72, 4.5, 29.37], [-12.27, 4.48, 29.12], [-15.11, 4.09, 27.01], [-14.68, 1.72, 26.72], [-17.59, 1.26, 50.61], [-15.14, 1.26, 50.33], [-17.95, 0.88, 48.27], [-17.58, 4.07, 48.0], [-16.77, 2.14, 45.25], [-16.4, 5.34, 44.96], [-19.22, 4.94, 42.88], [-16.77, 4.94, 42.59], [-17.5, 1.36, 39.97], [-15.06, 1.35, 39.69], [-17.88, 0.95, 37.61], [-17.51, 4.15, 37.32], [-16.77, 2.14, 34.7], [-16.4, 5.34, 34.42], [-19.22, 4.94, 32.34], [-16.77, 4.94, 32.05], [-17.5, 1.32, 29.4], [-15.07, 1.3, 29.09], [-17.9, 0.94, 27.04], [-17.58, 4.06, 26.83], [-3.48, 0.46, 50.61], [-1.02, 0.47, 50.33], [-3.83, 0.08, 48.27], [-3.47, 3.27, 48.0], [-2.66, 1.34, 45.25], [-2.28, 4.54, 44.96], [-5.1, 4.14, 42.88], [-2.66, 4.14, 42.59], [-3.39, 0.56, 39.97], [-0.94, 0.55, 39.69], [-3.77, 0.15, 37.61], [-3.39, 3.35, 37.32], [-2.66, 1.34, 34.7], [-2.28, 4.54, 34.42], [-5.1, 4.14, 32.34], [-2.66, 4.14, 32.05], [-3.4, 0.55, 29.4], [-0.96, 0.54, 29.12], [-3.79, 0.14, 27.02], [-3.42, 3.28, 26.78], [-0.65, 3.65, 50.61], [-17.96, 3.66, 50.33], [-1.01, 3.27, 48.27], [-0.64, 0.88, 48.0], [-19.6, 4.54, 45.25], [-19.22, 2.15, 44.96], [-2.28, 1.75, 42.88], [-19.59, 1.74, 42.59], [-0.57, 3.75, 39.97], [-17.88, 3.75, 39.69], [-0.94, 3.35, 37.61], [-0.57, 0.96, 37.32], [-19.6, 4.54, 34.7], [-19.22, 2.15, 34.42], [-2.28, 1.75, 32.34], [-19.59, 1.74, 32.05], [-0.59, 3.72, 29.43], [-17.9, 3.72, 29.19], [-0.95, 3.34, 27.07], [-0.57, 0.98, 26.79], [-9.12, 5.25, 50.61], [-6.67, 5.26, 50.33], [-9.48, 4.87, 48.27], [-9.11, 2.47, 48.0], [-8.3, 0.55, 45.25], [-7.93, 3.75, 44.96], [-10.75, 3.35, 42.88], [-8.3, 3.34, 42.59], [-9.03, 5.35, 39.97], [-6.59, 5.34, 39.69], [-9.41, 4.95, 37.61], [-9.04, 2.56, 37.32], [-8.3, 0.55, 34.7], [-7.93, 3.75, 34.42], [-10.75, 3.35, 32.34], [-8.3, 3.34, 32.05], [-9.06, 5.28, 29.37], [-6.62, 5.31, 29.1], [-9.46, 4.86, 26.99], [-9.05, 2.45, 26.8], [-6.3, 2.85, 50.61], [-3.85, 2.86, 50.33], [-6.66, 2.47, 48.27], [-6.29, 0.08, 48.0], [-5.48, 3.74, 45.25], [-5.1, 1.35, 44.96], [-7.93, 0.95, 42.88], [-5.48, 0.95, 42.59], [-6.21, 2.95, 39.97], [-3.76, 2.95, 39.69], [-6.59, 2.55, 37.61], [-6.21, 0.16, 37.32], [-5.48, 3.74, 34.7], [-5.1, 1.35, 34.42], [-7.93, 0.95, 32.34], [-5.48, 0.95, 32.05], [-6.22, 2.92, 29.45], [-3.77, 2.93, 29.15], [-6.58, 2.54, 27.12], [-6.21, 0.17, 26.79], [-11.94, 2.06, 50.61], [-9.49, 2.06, 50.33], [-12.3, 1.68, 48.27], [-11.93, 4.87, 48.0], [-11.13, 2.94, 45.25], [-10.75, 0.55, 44.96], [-13.57, 0.15, 42.88], [-11.12, 0.15, 42.59], [-11.86, 2.15, 39.97], [-9.41, 2.15, 39.69], [-12.24, 1.75, 37.61], [-11.86, 4.95, 37.32], [-11.13, 2.94, 34.7], [-10.75, 0.55, 34.42], [-13.57, 0.15, 32.34], [-11.12, 0.15, 32.05], [-11.89, 2.08, 29.39], [-9.45, 2.08, 29.17], [-12.24, 1.7, 27.02], [-11.9, 4.86, 26.79]], "largest_force_eV_per_A": 0.025}, "notes_on_the_results": {"warnings": ["The comparison with measurements had no search of the whole zone, and took every spin–orbit shift from r²SCAN, so it doesn't test how the edges of TlBr are found here."]}, "run_times": ["structure search with the learned potential PET-MAD and D3 (210 atoms): 539 s on 16 vCPUs (AMD EPYC).", "r²SCAN+rVV10 potentials and edges of a bulk crystal in our DFT code, 2 runs (2 to 8 atoms): 5 to 6 s each on 16 vCPUs (Intel Xeon).", "HSE06 band edges of a bulk crystal in our DFT code, 2 runs (2 to 8 atoms): 5 to 6 s each on 16 vCPUs (AMD EPYC).", "r²SCAN+rVV10 relaxation of a slab in our DFT code (210 atoms): 580 s on 60 vCPUs (Intel Xeon).", "r²SCAN+rVV10 single point of a slab in our DFT code (210 atoms): 159 s on 60 vCPUs (Intel Xeon).", "r²SCAN+rVV10 relaxation of a slab in our DFT code, 2 runs (70 to 140 atoms): 66 to 374 s each on 16 vCPUs (Intel Xeon).", "r²SCAN+rVV10 single point of a slab in our DFT code, 2 runs (70 to 140 atoms): 35 to 166 s each on 16 vCPUs (Intel Xeon).", "HSE06 band edges of TlBr, at listed points and over the zone, in our DFT code (2 atoms): 7 s on 16 vCPUs (AMD EPYC).", "HSE06 band edges of TlBr over the zone, without and with spin–orbit coupling, each started from r²SCAN, in our DFT code (2 atoms): 58 s on 16 vCPUs (Intel Xeon).", "HSE06 band edges of GeS, at listed points and over the zone, in our DFT code (8 atoms): 12 s on 16 vCPUs (AMD EPYC)."]}